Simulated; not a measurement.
{"material": "P-3m1 AgBiS₂(0001) on Pnma BiCuS₂(100)", "family": "junctions of semiconductors and insulators", "design": {"substrate": "BiCuS2", "film": "AgBiS2", "fit": 1}, "method": "Our DFT code. r²SCAN+rVV10 with PAW at 480 eV and a dipole correction, on two stoichiometric slabs that meet at one interface, in vacuum. A metal's slab is about 12 Å thick, and another's about 18 to 22 Å, or less in the densest crystals. The learned potential PET-MAD, with D3, thins the strained film, relaxes each slab's far face, and searches the placings of a few stored endings. It moves a magnetic metal, and some other magnets, only as a whole, and those thin as a usual metal does. For up to three pairs of endings, DFT then relaxes up to 6 Å on each side of the interface, with the rest of the film rigid, and the same atoms of each slab alone. The values are those of the pair with the highest work of separation less the cost of its two cuts, which is the potential's less what the bare slabs gain in DFT. Band edges are the unstrained bulk crystals' in HSE06, plus spin–orbit shifts from r²SCAN in VASP where an element is as heavy as Cu (in a magnet, only with Se, Br, Te or I). They are lined up by the atoms' potentials in each slab's middle, and followed to the interface along any field there. Where a metal's carriers enter r²SCAN's own bands, they are read just behind the relaxed atoms. The crystals were relaxed once beforehand in VASP's r²SCAN+rVV10, and PET-MAD ranked their faces.", "check_against_measurements": {"summary": "The valence offsets were compared with published measurements on 103 pairs, whatever face was measured, and the conduction offsets on 40, many of them derived from measured gaps. They were 0.91 and 0.93 eV off (root mean square). Half of the valence offsets were within 0.38 eV, but 19 missed by over 1 eV, and the worst by 3.9 eV. Sorted afterwards, those with a face that is said to be made neutral by a partly filled plane, or with a warning of a field, did no better than predicting no change, and those with a gap of over 6 eV were about 1.2 eV off. The work and the dipole are unchecked. About a fifth of the library was added after this comparison: most of its magnets, ordered alloys and semimetals, every crystal of over 24 atoms, and those with Pr, Nd or a noble gas.", "properties": {"valence offset": {"bar": "missed, with a mean error in a change of 0.92 eV, against a bar of 0.35 and 1.76 for predicting no change", "least_change_taken_as_resolved": "0.95 eV"}, "conduction offset": {"bar": "missed, with a mean error in a change of 0.70 eV, against a bar of 0.35 and 1.42 for predicting no change", "least_change_taken_as_resolved": "0.95 eV"}}}, "no_result": "The band edges of bulk AgBiS₂ couldn't be calculated, so no DFT was run on the interface. The electrons did not reach self-consistency.", "run_times": ["structure search with the learned potential PET-MAD and D3 (160 atoms): 246 s on 16 vCPUs (Intel Xeon).", "r²SCAN+rVV10 potentials and edges of a bulk crystal in our DFT code, 2 runs (12 to 16 atoms): 5 to 9 s each on 16 vCPUs (AMD EPYC).", "HSE06 band edges of a bulk crystal in our DFT code (16 atoms): 8 s on 60 vCPUs (AMD EPYC).", "HSE06 band edges of a bulk crystal in our DFT code (12 atoms): 21 s on 16 vCPUs (Intel Xeon)."]}